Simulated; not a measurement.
{"material": "amorphous Si₆₄Mg₂₆Sc₁₀ oxynitride with 14% N", "family": "silicate, aluminate and oxynitride glasses", "design": {"Al": 0, "Mg": 26, "Sr": 0, "La": 0, "Y": 0, "Sc": 10, "Ta": 0, "Ti": 0, "nitrogen": 14}, "nominal_atomic_percent": {"Si": 24.81, "Mg": 10.08, "Sc": 3.88, "O": 52.66, "N": 8.57}, "method": "One small cell of this glass, which a learned potential quenched from the melt. r²SCAN in the DFT code relaxed the atoms without spin, in a cell whose volume the potential had set, and HSE06 was run on the result. A gap lies between a cell's highest filled and lowest empty levels at Γ, so tail and defect states count. The formation energy is from the elements' crystals and O₂ and N₂ molecules, with no correction. The quench is many orders of magnitude faster than any real melt's, and the glass has no hydrogen or pores, so a deposited film may be denser or lighter. This composition may crystallise, unmix or lose nitrogen when it is really melted.", "check_against_measurements": "None of these values has been checked against measurements.", "atoms_in_the_cell": {"Mg": 8, "N": 7, "O": 42, "Sc": 3, "Si": 20}, "shows_crystalline_order": false, "formation_energy_ev_per_atom": -2.667, "r2scan_gap_ev": 2.958, "hse06_gap_ev": 4.223, "relaxation": {"converged": true, "steps": 7, "energy_change_ev": -0.133, "largest_force_left_ev_per_angstrom": 0.028}, "structure_from_the_learned_potential": {"cubic_cell_side_angstrom": 10.105, "positions_angstrom": {"Mg": [[5.803, 1.667, 0.7], [4.344, 2.981, 5.144], [1.412, 7.807, 0.932], [4.37, 2.302, 8.386], [0.817, 2.719, 3.665], [8.863, 9.15, 6.701], [3.255, 5.356, 7.613], [1.476, 5.019, 1.011]], "N": [[7.634, 4.351, 2.625], [2.079, 9.696, 0.782], [9.134, 9.125, 4.115], [9.491, 0.233, 8.359], [7.614, 7.353, 2.189], [6.563, 5.237, 7.659], [3.362, 7.073, 6.438]], "O": [[7.224, 5.354, 0.205], [7.813, 1.83, 10.081], [8.085, 9.235, 0.182], [5.958, 6.81, 5.565], [0.608, 3.641, 9.906], [4.021, 6.3, 3.833], [4.684, 6.024, 9.278], [8.205, 7.33, 7.113], [1.404, 6.089, 4.902], [8.88, 4.402, 8.245], [9.019, 6.323, 4.24], [1.806, 8.641, 4.706], [1.26, 5.085, 7.644], [5.406, 5.838, 1.803], [6.528, 2.509, 4.639], [0.465, 6.467, 9.993], [7.269, 0.31, 5.792], [2.179, 0.396, 8.181], [4.331, 0.808, 9.636], [9.857, 0.95, 1.023], [2.948, 3.567, 8.549], [0.662, 7.775, 6.88], [3.31, 4.313, 2.017], [5.685, 8.194, 0.479], [8.135, 4.331, 5.516], [8.94, 2.337, 3.888], [5.613, 3.419, 9.523], [0.475, 0.409, 5.938], [4.31, 4.695, 5.939], [0.33, 7.242, 2.603], [0.767, 2.462, 7.45], [1.993, 2.205, 1.696], [2.814, 2.71, 4.042], [7.343, 2.577, 7.224], [2.794, 6.599, 1.469], [4.75, 2.077, 2.267], [1.019, 0.611, 3.28], [0.624, 4.563, 2.858], [5.861, 7.908, 7.979], [6.744, 10.005, 2.228], [3.505, 8.413, 9.137], [4.965, 1.754, 6.556]], "Sc": [[9.93, 6.402, 8.167], [7.768, 0.613, 3.803], [8.681, 3.675, 0.107]], "Si": [[3.895, 5.834, 2.312], [8.84, 0.527, 9.872], [4.401, 6.249, 5.409], [7.005, 8.702, 1.277], [7.765, 4.149, 7.094], [7.007, 5.707, 1.888], [0.721, 0.837, 7.561], [1.328, 3.645, 8.412], [3.023, 9.947, 9.506], [0.613, 9.689, 4.505], [0.407, 5.913, 3.679], [6.674, 6.847, 7.034], [5.971, 4.947, 9.243], [7.836, 3.557, 4.082], [1.849, 7.408, 5.826], [8.909, 7.647, 3.287], [3.343, 2.745, 2.495], [1.253, 0.738, 1.614], [6.525, 1.688, 6.157], [4.918, 7.687, 9.256]]}}, "structure_relaxed_by_dft": {"cubic_cell_side_angstrom": 10.105, "positions_angstrom": {"Mg": [[5.767, 1.714, 0.696], [4.329, 2.965, 5.14], [1.425, 7.808, 0.921], [4.342, 2.293, 8.367], [0.814, 2.765, 3.617], [8.834, 9.166, 6.721], [3.247, 5.337, 7.583], [1.502, 5.039, 0.974]], "N": [[7.591, 4.365, 2.686], [2.059, 9.711, 0.76], [9.127, 9.134, 4.104], [9.505, 0.229, 8.375], [7.61, 7.361, 2.191], [6.553, 5.234, 7.681], [3.368, 7.038, 6.424]], "O": [[7.247, 5.316, 0.231], [7.811, 1.821, 10.074], [8.093, 9.225, 0.195], [5.971, 6.792, 5.573], [0.609, 3.636, 9.882], [4.036, 6.196, 3.843], [4.697, 6.038, 9.317], [8.214, 7.324, 7.102], [1.433, 6.099, 4.868], [8.878, 4.369, 8.256], [9.038, 6.342, 4.239], [1.812, 8.64, 4.698], [1.242, 5.073, 7.616], [5.409, 5.838, 1.787], [6.527, 2.499, 4.66], [0.484, 6.468, 9.965], [7.27, 0.301, 5.818], [2.2, 0.414, 8.174], [4.332, 0.823, 9.642], [9.841, 0.948, 1.052], [2.935, 3.566, 8.542], [0.699, 7.773, 6.889], [3.311, 4.309, 1.936], [5.675, 8.245, 0.497], [8.139, 4.309, 5.559], [8.94, 2.352, 3.892], [5.582, 3.424, 9.532], [0.436, 0.373, 5.952], [4.346, 4.666, 5.97], [0.32, 7.293, 2.59], [0.778, 2.45, 7.431], [1.969, 2.216, 1.685], [2.799, 2.77, 4.014], [7.304, 2.56, 7.253], [2.794, 6.613, 1.488], [4.729, 2.09, 2.269], [1.035, 0.611, 3.289], [0.619, 4.609, 2.811], [5.896, 7.907, 8.007], [6.763, 10.026, 2.241], [3.511, 8.417, 9.135], [4.943, 1.729, 6.552]], "Sc": [[9.956, 6.421, 8.137], [7.771, 0.605, 3.821], [8.707, 3.642, 0.062]], "Si": [[3.895, 5.814, 2.3], [8.845, 0.514, 9.883], [4.42, 6.21, 5.417], [7.002, 8.721, 1.294], [7.74, 4.122, 7.126], [7.005, 5.706, 1.903], [0.73, 0.825, 7.564], [1.323, 3.644, 8.382], [3.032, 9.949, 9.507], [0.619, 9.686, 4.508], [0.423, 5.958, 3.655], [6.679, 6.846, 7.039], [5.965, 4.951, 9.268], [7.819, 3.557, 4.121], [1.873, 7.408, 5.821], [8.906, 7.655, 3.281], [3.329, 2.76, 2.471], [1.254, 0.742, 1.615], [6.502, 1.672, 6.174], [4.928, 7.697, 9.271]]}}, "run_times": ["a learned potential's quench at 7 K/ps in LAMMPS, 4 melts to a run, 4 runs (400 to 402 atoms): 4,708 to 4,793 s each on 4 vCPUs (AMD EPYC).", "a learned potential's quench of 6 small cells in LAMMPS (80 atoms): 289 s on 4 vCPUs (AMD EPYC).", "r²SCAN relaxation, 6 runs (80 atoms): 16 to 128 s each on 16 vCPUs (AMD EPYC).", "r²SCAN single point, 6 runs (80 atoms): 7 to 19 s each on 16 vCPUs (AMD EPYC).", "HSE06 single point, 6 runs (80 atoms): 12 to 20 s each on 16 vCPUs (AMD EPYC)."]}